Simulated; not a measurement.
{"series": "Diffusion of F along grain boundaries of Ta (bcc)", "what_changes": "the boundary", "about": "These values are gathered from the members' own records, and the series may have further members that aren't given here. A pair of members is compared in the methods that have both. The methods disagree on it if two put it in opposite orders, each by more than any stated margin, and it's otherwise too close to tell if one is within that margin. Signs are counted likewise. A percentage is null where the mean size is within the margin. Agreement between methods doesn't show that they're right.", "quantities": [{"quantity": "activation energy in the easiest direction, in eV", "methods_and_checks": ["r²SCAN forms and saddles in the DFT code, from a learned potential's search, with the other methods as single points on those structures, scaled to their own lattices. They're at 0 K, with one defect in a small periodic cell. Each activation energy counts from the lowest state in its own cell, so a boundary that binds the mover can have a higher one than the crystal and still carry more. H, B, C, N and O were made to travel only as interstitials. This sort missed its lab check, of activation energies in metals. Differences between guests in one metal were off by 0.41 eV, or 148% of their measured size. Differences between metals' self-diffusion were off by 0.50 eV, or 54% of their measured size. Most guests' measurements are of the triple product, which includes segregation, and were compared with the route's top over the guest in the perfect crystal. The median of three of our higher-energy boundaries stood for a polycrystal. Each was taken in its easiest direction, though a real polycrystal needs the harder ones too."], "members": [{"member": "Σ3 (112)[1-10] symmetric tilt boundary", "r²SCAN": 0.85, "PBEsol": 0.82, "RPBE": 0.73}, {"member": "Σ3 (111)[1-10] symmetric tilt boundary", "note": "For F as an interstitial, at the boundary: its highest hop along [1-10] moves 6 atoms at once, by 8.7 Å in all, in a cell only 9.3 Å wide, so its barrier may depend on that width.", "r²SCAN": 1.47, "PBEsol": 1.29, "RPBE": 1.29}, {"member": "Σ5 (310)[001] symmetric tilt boundary", "r²SCAN": 0.77, "PBEsol": 0.69, "RPBE": 0.63}], "agreement": {"margin": 0.05, "all methods": {"on_each_member's_sign": {"agree": 3, "disagree": 0}, "on_each_pair's_order": {"agree": 3, "disagree": 0}}, "PBEsol against r²SCAN": {"on_each_member's_sign": {"agree": 3, "disagree": 0}, "on_each_pair's_order": {"agree": 3, "disagree": 0}, "mean_difference": -0.0967, "mean_absolute_difference_as_percent_of_the_mean_size": 9.4, "mean_absolute_difference_in_changes_between_members_as_percent_of_their_mean_size": 21.4}, "RPBE against r²SCAN": {"on_each_member's_sign": {"agree": 3, "disagree": 0}, "on_each_pair's_order": {"agree": 3, "disagree": 0}, "mean_difference": -0.147, "mean_absolute_difference_as_percent_of_the_mean_size": 14.2, "mean_absolute_difference_in_changes_between_members_as_percent_of_their_mean_size": 8.6}}}, {"quantity": "segregation energy of the lowest state, in eV (negative where it's bound)", "methods_and_checks": ["r²SCAN forms and saddles in the DFT code, from a learned potential's search, with the other methods as single points on those structures, scaled to their own lattices. They're at 0 K, with one defect in a small periodic cell. Each activation energy counts from the lowest state in its own cell, so a boundary that binds the mover can have a higher one than the crystal and still carry more. H, B, C, N and O were made to travel only as interstitials. This sort missed its lab check, of activation energies in metals. Differences between guests in one metal were off by 0.41 eV, or 148% of their measured size. Differences between metals' self-diffusion were off by 0.50 eV, or 54% of their measured size. Most guests' measurements are of the triple product, which includes segregation, and were compared with the route's top over the guest in the perfect crystal. The median of three of our higher-energy boundaries stood for a polycrystal. Each was taken in its easiest direction, though a real polycrystal needs the harder ones too."], "members": [{"member": "Σ3 (112)[1-10] symmetric tilt boundary", "r²SCAN": -0.27, "PBEsol": -0.3, "RPBE": -0.26}, {"member": "Σ3 (111)[1-10] symmetric tilt boundary", "note": "For F as an interstitial, at the boundary: its highest hop along [1-10] moves 6 atoms at once, by 8.7 Å in all, in a cell only 9.3 Å wide, so its barrier may depend on that width.", "r²SCAN": -0.9, "PBEsol": -1.03, "RPBE": -0.95}, {"member": "Σ5 (310)[001] symmetric tilt boundary", "r²SCAN": -1.04, "PBEsol": -1.18, "RPBE": -1.13}], "agreement": {"margin": 0.05, "all methods": {"on_each_member's_sign": {"agree": 3, "disagree": 0}, "on_each_pair's_order": {"agree": 3, "disagree": 0}}, "PBEsol against r²SCAN": {"on_each_member's_sign": {"agree": 3, "disagree": 0}, "on_each_pair's_order": {"agree": 3, "disagree": 0}, "mean_difference": -0.1, "mean_absolute_difference_as_percent_of_the_mean_size": 13.6, "mean_absolute_difference_in_changes_between_members_as_percent_of_their_mean_size": 14.3}, "RPBE against r²SCAN": {"on_each_member's_sign": {"agree": 3, "disagree": 0}, "on_each_pair's_order": {"agree": 3, "disagree": 0}, "mean_difference": -0.0433, "mean_absolute_difference_as_percent_of_the_mean_size": 6.8, "mean_absolute_difference_in_changes_between_members_as_percent_of_their_mean_size": 13.0}}}, {"quantity": "activation energy in the easiest direction less the perfect crystal's, in eV", "methods_and_checks": ["r²SCAN forms and saddles in the DFT code, from a learned potential's search, with the other methods as single points on those structures, scaled to their own lattices. They're at 0 K, with one defect in a small periodic cell. Each activation energy counts from the lowest state in its own cell, so a boundary that binds the mover can have a higher one than the crystal and still carry more. H, B, C, N and O were made to travel only as interstitials. This sort missed its lab check, of activation energies in metals. Differences between guests in one metal were off by 0.41 eV, or 148% of their measured size. Differences between metals' self-diffusion were off by 0.50 eV, or 54% of their measured size. Most guests' measurements are of the triple product, which includes segregation, and were compared with the route's top over the guest in the perfect crystal. The median of three of our higher-energy boundaries stood for a polycrystal. Each was taken in its easiest direction, though a real polycrystal needs the harder ones too."], "members": [{"member": "Σ3 (112)[1-10] symmetric tilt boundary", "r²SCAN": 0.35, "PBEsol": 0.37, "RPBE": 0.33}, {"member": "Σ3 (111)[1-10] symmetric tilt boundary", "note": "For F as an interstitial, at the boundary: its highest hop along [1-10] moves 6 atoms at once, by 8.7 Å in all, in a cell only 9.3 Å wide, so its barrier may depend on that width.", "r²SCAN": 0.96, "PBEsol": 0.84, "RPBE": 0.89}, {"member": "Σ5 (310)[001] symmetric tilt boundary", "r²SCAN": 0.27, "PBEsol": 0.25, "RPBE": 0.23}], "agreement": {"margin": 0.05, "all methods": {"on_each_member's_sign": {"agree": 3, "disagree": 0}, "on_each_pair's_order": {"agree": 3, "disagree": 0}}, "PBEsol against r²SCAN": {"on_each_member's_sign": {"agree": 3, "disagree": 0}, "on_each_pair's_order": {"agree": 3, "disagree": 0}, "mean_difference": -0.04, "mean_absolute_difference_as_percent_of_the_mean_size": 10.1, "mean_absolute_difference_in_changes_between_members_as_percent_of_their_mean_size": 20.3}, "RPBE against r²SCAN": {"on_each_member's_sign": {"agree": 3, "disagree": 0}, "on_each_pair's_order": {"agree": 3, "disagree": 0}, "mean_difference": -0.0433, "mean_absolute_difference_as_percent_of_the_mean_size": 8.2, "mean_absolute_difference_in_changes_between_members_as_percent_of_their_mean_size": 7.2}}}, {"quantity": "activation energy of that mover's dilute flux in the easiest direction less the perfect crystal's, in eV (with the segregation energy counted)", "methods_and_checks": ["r²SCAN forms and saddles in the DFT code, from a learned potential's search, with the other methods as single points on those structures, scaled to their own lattices. They're at 0 K, with one defect in a small periodic cell. Each activation energy counts from the lowest state in its own cell, so a boundary that binds the mover can have a higher one than the crystal and still carry more. H, B, C, N and O were made to travel only as interstitials. This sort missed its lab check, of activation energies in metals. Differences between guests in one metal were off by 0.41 eV, or 148% of their measured size. Differences between metals' self-diffusion were off by 0.50 eV, or 54% of their measured size. Most guests' measurements are of the triple product, which includes segregation, and were compared with the route's top over the guest in the perfect crystal. The median of three of our higher-energy boundaries stood for a polycrystal. Each was taken in its easiest direction, though a real polycrystal needs the harder ones too."], "members": [{"member": "Σ3 (112)[1-10] symmetric tilt boundary", "r²SCAN": 0.08, "PBEsol": 0.07, "RPBE": 0.07}, {"member": "Σ3 (111)[1-10] symmetric tilt boundary", "note": "For F as an interstitial, at the boundary: its highest hop along [1-10] moves 6 atoms at once, by 8.7 Å in all, in a cell only 9.3 Å wide, so its barrier may depend on that width.", "r²SCAN": 0.06, "PBEsol": -0.19, "RPBE": -0.06}, {"member": "Σ5 (310)[001] symmetric tilt boundary", "r²SCAN": -0.77, "PBEsol": -0.93, "RPBE": -0.9}], "agreement": {"margin": 0.05, "all methods": {"on_each_member's_sign": {"agree": 2, "disagree": 1}, "on_each_pair's_order": {"agree": 2, "disagree": 0, "too_close_to_tell": 1}}, "PBEsol against r²SCAN": {"on_each_member's_sign": {"agree": 2, "disagree": 1}, "on_each_pair's_order": {"agree": 2, "disagree": 0, "too_close_to_tell": 1}, "mean_difference": -0.14, "mean_absolute_difference_as_percent_of_the_mean_size": 46.2, "mean_absolute_difference_in_changes_between_members_as_percent_of_their_mean_size": 28.2}, "RPBE against r²SCAN": {"on_each_member's_sign": {"agree": 2, "disagree": 1}, "on_each_pair's_order": {"agree": 2, "disagree": 0, "too_close_to_tell": 1}, "mean_difference": -0.0867, "mean_absolute_difference_as_percent_of_the_mean_size": 28.6, "mean_absolute_difference_in_changes_between_members_as_percent_of_their_mean_size": 14.1}}}]}